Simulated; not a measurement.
{"series": "Selective deposition: TiBr₄ [titanium tetrabromide] on a layer of SiMe₃(NMe₂) [(dimethylamino)trimethylsilane] on each surface", "what_changes": "the surface", "about": "These values are gathered from the members' own records, and the series may have further members that aren't given here. A pair of members is compared in the methods that have both. The methods disagree on it if two put it in opposite orders, each by more than any stated margin, and it's otherwise too close to tell if one is within that margin. Signs are counted likewise. A percentage is null where the mean size is within the margin. Agreement between methods doesn't show that they're right.", "quantities": [{"quantity": "the whole precursor's adsorption energy on the full layer, in eV", "methods_and_checks": ["Plane-wave PAW DFT on slabs in the DFT code. Learned potentials proposed the structures, r²SCAN+rVV10 converged them, and any other method is a single point on those. Energies have no zero-point terms. Each member has the fastest of its searched reactions, by transition-state theory at 250 °C and 10 Pa, so the sort can change along the series. A product can fall back until its by-product leaves, or until a further step uses it up, which is assumed to take a second. An H atom that splits off an arriving molecule on a metal is assumed not to return. The layer is one packing in a small periodic cell, on an ideal slab, and a missing molecule repeats in every cell. A real layer has a range of gaps, and boundaries and dirt, and can spread aside to make room. A co-reactant can also change it, as by hydrolysing a silane's remaining ligands. So these numbers don't say whether a real film grows. No barrier in a layer has been checked against a measurement. Forty cases on layers were searched again, from another seed and with twice the effort. In r²SCAN+rVV10, 76 bound states moved by 0.06 eV on average (5% of the binding), and three were lower by 0.2 to 0.9 eV. 126 reactions' tops moved by 0.15 eV (13% of their mean distance from the gas's level): 12 were lower by 0.2 to 1.3 eV, and 14 higher by 0.2 to 1.0. So the fastest rate at 250 °C moved over a hundredfold on 17 of 75 faces. Both searches share their potentials and their rules for sites, and can miss the same path. These are calculated steps on ideal slabs, and no forecast of whether or where a film grows, even where the methods agree. A rule that we built on such steps called 22 of 50 published cases of selective deposition rightly (44%), where always saying “no selectivity” gets 25."], "members": [{"member": "amorphous SiO₂ with 4.1 OH per nm²", "r²SCAN+rVV10": -0.47, "rev-vdW-DF2": -0.41, "optB88-vdW": -0.66, "HSE06-D3(BJ)": -0.68, "ωB97M-V": -0.56}, {"member": "bare Ru(0001)", "note": "It binds more strongly beyond a barrier to its entry. It's held by a transfer of charge, with no bond, and so this depends on its coverage.", "r²SCAN+rVV10": -0.98, "rev-vdW-DF2": -0.64, "optB88-vdW": -0.88}, {"member": "methylated amorphous SiO₂ (a model of SiOCH), with 2.8 Si–CH₃ and 1.4 OH per nm²", "r²SCAN+rVV10": -0.5, "rev-vdW-DF2": -0.46, "optB88-vdW": -0.69, "HSE06-D3(BJ)": -0.75, "ωB97M-V": -0.57}], "agreement": {"margin": 0.1, "all methods": {"on_each_member's_sign": {"agree": 3, "disagree": 0}, "on_each_pair's_order": {"agree": 2, "disagree": 0, "too_close_to_tell": 1}}, "rev-vdW-DF2 against r²SCAN+rVV10": {"on_each_member's_sign": {"agree": 3, "disagree": 0}, "on_each_pair's_order": {"agree": 2, "disagree": 0, "too_close_to_tell": 1}, "mean_difference": 0.147, "mean_absolute_difference_as_percent_of_the_mean_size": 22.6, "mean_absolute_difference_in_changes_between_members_as_percent_of_their_mean_size": 58.8}, "optB88-vdW against r²SCAN+rVV10": {"on_each_member's_sign": {"agree": 3, "disagree": 0}, "on_each_pair's_order": {"agree": 2, "disagree": 0, "too_close_to_tell": 1}, "mean_difference": -0.0933, "mean_absolute_difference_as_percent_of_the_mean_size": 24.6, "mean_absolute_difference_in_changes_between_members_as_percent_of_their_mean_size": 56.9}, "HSE06-D3(BJ) against r²SCAN+rVV10": {"on_each_member's_sign": {"agree": 2, "disagree": 0}, "on_each_pair's_order": {"agree": 0, "disagree": 0, "too_close_to_tell": 1}, "mean_difference": -0.23, "mean_absolute_difference_as_percent_of_the_mean_size": 47.4, "mean_absolute_difference_in_changes_between_members_as_percent_of_their_mean_size": null}, "ωB97M-V against r²SCAN+rVV10": {"on_each_member's_sign": {"agree": 2, "disagree": 0}, "on_each_pair's_order": {"agree": 0, "disagree": 0, "too_close_to_tell": 1}, "mean_difference": -0.08, "mean_absolute_difference_as_percent_of_the_mean_size": 16.5, "mean_absolute_difference_in_changes_between_members_as_percent_of_their_mean_size": null}}}, {"quantity": "the energy of the fastest reaction's top on the full layer, from the reactants, in eV", "methods_and_checks": ["Plane-wave PAW DFT on slabs in the DFT code. Learned potentials proposed the structures, r²SCAN+rVV10 converged them, and any other method is a single point on those. Energies have no zero-point terms. Each member has the fastest of its searched reactions, by transition-state theory at 250 °C and 10 Pa, so the sort can change along the series. A product can fall back until its by-product leaves, or until a further step uses it up, which is assumed to take a second. An H atom that splits off an arriving molecule on a metal is assumed not to return. The layer is one packing in a small periodic cell, on an ideal slab, and a missing molecule repeats in every cell. A real layer has a range of gaps, and boundaries and dirt, and can spread aside to make room. A co-reactant can also change it, as by hydrolysing a silane's remaining ligands. So these numbers don't say whether a real film grows. No barrier in a layer has been checked against a measurement. Forty cases on layers were searched again, from another seed and with twice the effort. In r²SCAN+rVV10, 76 bound states moved by 0.06 eV on average (5% of the binding), and three were lower by 0.2 to 0.9 eV. 126 reactions' tops moved by 0.15 eV (13% of their mean distance from the gas's level): 12 were lower by 0.2 to 1.3 eV, and 14 higher by 0.2 to 1.0. So the fastest rate at 250 °C moved over a hundredfold on 17 of 75 faces. Both searches share their potentials and their rules for sites, and can miss the same path. These are calculated steps on ideal slabs, and no forecast of whether or where a film grows, even where the methods agree. A rule that we built on such steps called 22 of 50 published cases of selective deposition rightly (44%), where always saying “no selectivity” gets 25."], "members": [{"member": "amorphous SiO₂ with 4.1 OH per nm²", "note": "O–[C₃H₉Si]* + TiBr₄ → O–TiBr₃* + [C₃H₉Si]Br, where the inhibitor's group is in square brackets.", "r²SCAN+rVV10": 1.52, "rev-vdW-DF2": 1.64, "optB88-vdW": 1.32, "HSE06-D3(BJ)": 1.35, "ωB97M-V": 1.29}, {"member": "bare Ru(0001)", "note": "TiBr₄ → TiBr₄*, between the inhibitors. Its top is a constrained structure, and no saddle. Somewhere on its path inhibitors have moved across the face, with no barrier calculated for that. Somewhere on its path other bonds changed too, or an inhibitor was pushed up.", "r²SCAN+rVV10": -0.87, "rev-vdW-DF2": -0.54, "optB88-vdW": -0.81}, {"member": "methylated amorphous SiO₂ (a model of SiOCH), with 2.8 Si–CH₃ and 1.4 OH per nm²", "note": "O–H* + TiBr₄ → O–TiBr₃* + HBr.", "r²SCAN+rVV10": 0.53, "rev-vdW-DF2": 0.59, "optB88-vdW": 0.35, "HSE06-D3(BJ)": 0.36, "ωB97M-V": 0.55}], "agreement": {"margin": 0.1, "all methods": {"on_each_member's_sign": {"agree": 3, "disagree": 0}, "on_each_pair's_order": {"agree": 3, "disagree": 0}}, "rev-vdW-DF2 against r²SCAN+rVV10": {"on_each_member's_sign": {"agree": 3, "disagree": 0}, "on_each_pair's_order": {"agree": 3, "disagree": 0}, "mean_difference": 0.17, "mean_absolute_difference_as_percent_of_the_mean_size": 17.5, "mean_absolute_difference_in_changes_between_members_as_percent_of_their_mean_size": 11.3}, "optB88-vdW against r²SCAN+rVV10": {"on_each_member's_sign": {"agree": 3, "disagree": 0}, "on_each_pair's_order": {"agree": 3, "disagree": 0}, "mean_difference": -0.107, "mean_absolute_difference_as_percent_of_the_mean_size": 15.1, "mean_absolute_difference_in_changes_between_members_as_percent_of_their_mean_size": 10.9}, "HSE06-D3(BJ) against r²SCAN+rVV10": {"on_each_member's_sign": {"agree": 2, "disagree": 0}, "on_each_pair's_order": {"agree": 1, "disagree": 0}, "mean_difference": -0.17, "mean_absolute_difference_as_percent_of_the_mean_size": 16.6, "mean_absolute_difference_in_changes_between_members_as_percent_of_their_mean_size": 0.0}, "ωB97M-V against r²SCAN+rVV10": {"on_each_member's_sign": {"agree": 2, "disagree": 0}, "on_each_pair's_order": {"agree": 1, "disagree": 0}, "mean_difference": -0.105, "mean_absolute_difference_as_percent_of_the_mean_size": 12.2, "mean_absolute_difference_in_changes_between_members_as_percent_of_their_mean_size": 25.3}}}, {"quantity": "the whole precursor's adsorption energy on the layer with one molecule missing, in eV", "methods_and_checks": ["Plane-wave PAW DFT on slabs in the DFT code. Learned potentials proposed the structures, r²SCAN+rVV10 converged them, and any other method is a single point on those. Energies have no zero-point terms. Each member has the fastest of its searched reactions, by transition-state theory at 250 °C and 10 Pa, so the sort can change along the series. A product can fall back until its by-product leaves, or until a further step uses it up, which is assumed to take a second. An H atom that splits off an arriving molecule on a metal is assumed not to return. The layer is one packing in a small periodic cell, on an ideal slab, and a missing molecule repeats in every cell. A real layer has a range of gaps, and boundaries and dirt, and can spread aside to make room. A co-reactant can also change it, as by hydrolysing a silane's remaining ligands. So these numbers don't say whether a real film grows. No barrier in a layer has been checked against a measurement. Forty cases on layers were searched again, from another seed and with twice the effort. In r²SCAN+rVV10, 76 bound states moved by 0.06 eV on average (5% of the binding), and three were lower by 0.2 to 0.9 eV. 126 reactions' tops moved by 0.15 eV (13% of their mean distance from the gas's level): 12 were lower by 0.2 to 1.3 eV, and 14 higher by 0.2 to 1.0. So the fastest rate at 250 °C moved over a hundredfold on 17 of 75 faces. Both searches share their potentials and their rules for sites, and can miss the same path. These are calculated steps on ideal slabs, and no forecast of whether or where a film grows, even where the methods agree. A rule that we built on such steps called 22 of 50 published cases of selective deposition rightly (44%), where always saying “no selectivity” gets 25."], "members": [{"member": "amorphous SiO₂ with 4.1 OH per nm²", "r²SCAN+rVV10": -0.5, "rev-vdW-DF2": -0.44, "optB88-vdW": -0.7, "HSE06-D3(BJ)": -0.73, "ωB97M-V": -0.59}, {"member": "bare Ru(0001)", "r²SCAN+rVV10": -4.43, "rev-vdW-DF2": -3.8, "optB88-vdW": -3.8}], "agreement": {"margin": 0.1, "all methods": {"on_each_member's_sign": {"agree": 2, "disagree": 0}, "on_each_pair's_order": {"agree": 1, "disagree": 0}}, "rev-vdW-DF2 against r²SCAN+rVV10": {"on_each_member's_sign": {"agree": 2, "disagree": 0}, "on_each_pair's_order": {"agree": 1, "disagree": 0}, "mean_difference": 0.345, "mean_absolute_difference_as_percent_of_the_mean_size": 14.0, "mean_absolute_difference_in_changes_between_members_as_percent_of_their_mean_size": 14.5}, "optB88-vdW against r²SCAN+rVV10": {"on_each_member's_sign": {"agree": 2, "disagree": 0}, "on_each_pair's_order": {"agree": 1, "disagree": 0}, "mean_difference": 0.215, "mean_absolute_difference_as_percent_of_the_mean_size": 16.8, "mean_absolute_difference_in_changes_between_members_as_percent_of_their_mean_size": 21.1}}}]}